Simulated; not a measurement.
{"property": "local vibrational modes of a defect", "host": "zinc-blende InP", "formula": "InP", "defect": "Mg on a site of In paired with P on a site of In", "symbol": "Mg_In–P_In", "charge": "-1", "space_group_of_the_host": "F-43m", "series": ["Local modes of P on a site of In paired with another defect, in zinc-blende InP", "Local modes of Mg_In–P_In in zinc-blende InP, by charge", "Local modes of Mg_In–P_In(-1) across hosts"], "method": "Every value is calculated by DFT, and not measured, in the plane-wave PAW program VASP 6.6.1, and is in the meta-GGA r²SCAN unless it's under another method's name. The cell has 64 sites, on the lattice of r²SCAN in our DFT code, with a shifted 2×2×2 k-mesh, a cutoff of 500 eV and the PAW files In_d, Mg and P_GW. Its charge has a uniform background, and its forces no correction for that. Each run began with a rough one in PBEsol, from neutral atoms, whose mismatch in charge can set off a BRMIX warning there. The form and spin that it starts from were the lowest at this charge in HSE06, in a search of many sites, shapes and spins in our DFT code, on an earlier build, in which this charge is stable for some Fermi levels. That leaves out states whose carrier spreads into the host's bands. Such a search misses a lower form in about 4% of cases. r²SCAN relaxed that start, and moved each light atom (P#1 and Mg#2) by ±0.02 Å along three axes. The other force constants began as the perfect supercell's in r²SCAN, with guessed springs for new bonds. Those that a local mode needs were then calculated, by further moves along it, until at least 95% of it lay along calculated moves. That analysis is by our own code. To compare methods, r²SCAN, the screened hybrid HSE06 and the GGAs PBEsol and RPBE were each set to relax the defect in a cell of 64 sites with one k-point, and to move it there along the highest of those modes, up to three (only the highest of a degenerate set), allowing for a small change in their shape. All keep that one lattice. Each method's own would change its values. There is no dispersion term, spin–orbit coupling, temperature or zero-point expansion of the lattice.", "lab_check": "For modes of heavier atoms, r²SCAN passed a check against 45 measured lines in semiconductors, with none in an oxide. It found no mode for one. Its harmonic values of the rest were 2.0% off on average and 9% at worst, and its changes between defects in one host were 8% off, with the right sign in 269 of the 270 that were over 3%. HSE06 was about 2% off, and PBEsol and RPBE 3 to 4% too low. Over both H and heavier atoms, 45 isotope shifts were 4.6% off. Most of the measured lines were read in abstracts, reviews and tables, and no mode in a gap of the host's bands was among them.", "known_error": "No larger cell was tried in this host. In silicon, a cell of this size with this k-mesh mostly gave wavenumbers up to 3% lower than one of 216 sites, and another structure for H beside Pt or Ag. Harder PAW files at 950 eV changed 115 defects' modes by 0.5% on average and 7% at most. Moving every atom changed three defects' by at most 0.2%. A mode near a band's edge can count as local in one cell and not in another, and one can be missed if it's weakly localised, above all in a gap, or if it lies mostly on a displaced neighbour. Under 1,000 cm⁻¹ HSE06's values, which come from its forces, are now and then rough. ", "definitions": "A local mode here lies outside the perfect crystal's phonon bands (over 1% above their top, or in a gap and 2.5% clear of them), and has at least 30% of its kinetic energy on the light atoms and their neighbours. The defect's other atoms may have modes of their own, which are given apart, and only where they were calculated and lie over 2% above the bands. The point group is that of the atoms within about 3 Å of the defect, to 0.05 Å. Modes that it makes degenerate are given as one, at their mean, since the cell's shape and its k-points can split them, and can lower the point group too. Wavenumbers are harmonic unless they're called anharmonic, and are for each element's commonest isotope. Whether a mode shows in infrared absorption or Raman scattering isn't calculated. A light atom's force constants and own wavenumbers are with every other atom held, along its three principal axes, and aren't lines of a spectrum. Its quartiles are those of the wavenumbers among which its kinetic energy along that axis is shared once all atoms move. Inside the host's bands these are rough, since they rest mostly on the perfect crystal's force constants, and are no sharp lines. A small v is a vacancy.", "notes": ["In the search this charge was stable over less than 0.15 eV of Fermi levels in HSE06 and not stable in r²SCAN, so it may not occur in equilibrium.", "It may have further local modes, whose calculation didn't settle."], "structure_in_r²SCAN": {"shape": "One P lies between the sites, with 3 P at 2.23 to 2.28 Å. One Mg lies on a 4-fold site of In, with 4 P at 2.51 to 2.62 Å. A 4-fold site of In is empty, 1.33 Å from the P and 4.09 Å from the Mg. Those two atoms are 4.33 Å apart.", "point_group": "C1", "atoms_Å": {"P#1": "0.000 0.000 0.000", "Mg#2": "0.827 3.663 -2.147", "P#3": "-0.583 2.057 -0.629", "P#4": "-0.634 -0.642 2.072", "P#5": "2.093 -0.625 -0.649", "P#6": "2.230 2.269 -3.687", "P#7": "2.261 5.154 -0.719", "P#8": "-0.651 5.141 -3.629", "P#9": "5.171 -0.685 -3.645", "In#10": "3.740 3.713 -5.132", "P#11": "5.174 -3.631 -0.713", "P#12": "-3.611 -0.689 5.141", "In#13": "-2.135 3.750 -5.148", "In#14": "0.804 0.774 -5.166"}, "largest_force_left_eV/Å": 0.01}, "electrons_in_r²SCAN": {"net_spin_μB": 0, "least_gap_within_one_spin_at_the_k_point_eV": 1.41, "energies_of_other_net_spins_above_it_unrelaxed_with_64_sites_and_one_k_point_eV": {"2 μB": 1.42}}, "top_of_the_host's_phonon_bands_in_r²SCAN": "341 cm⁻¹, from the force constants of a perfect cell of 216 sites. Those lack the long-range field of the longest longitudinal optical waves, which may lie higher, or in a gap. Without that field a gap among the optical bands can also close, and a mode in it then isn't listed.", "local_modes": [{"r²SCAN_wavenumber_cm⁻¹": 413, "degeneracy": 1, "lies": "21% above the host's phonon bands", "shares_of_its_kinetic_energy": {"P#1": 0.54, "P#3": 0.3, "P#4": 0.12}, "moves_for_a_longest_of_1": {"P#1": "0.10 -0.82 0.57", "Mg#2": "-0.03 -0.03 0.03", "P#3": "-0.06 0.74 -0.11", "P#4": "-0.03 0.14 -0.45", "P#5": "-0.05 0.13 -0.11"}, "changes_of_bonds_with_those_moves": {"P#1–P#3": 1.67, "P#1–P#4": -1.17, "P#1–P#5": -0.2, "Mg#2–P#3": -0.53}, "direction_of_P#1's_move": "12° from a ⟨110⟩ direction", "by_method_with_64_sites_and_one_k_point_cm⁻¹": {"r²SCAN": 415, "HSE06": 430, "PBEsol": 406, "RPBE": 414}, "methods'_range_as_%_of_their_mean": 5.7}, {"r²SCAN_wavenumber_cm⁻¹": 392, "degeneracy": 1, "lies": "15% above the host's phonon bands", "shares_of_its_kinetic_energy": {"P#1": 0.51, "P#4": 0.18, "P#5": 0.17, "P#3": 0.09}, "moves_for_a_longest_of_1": {"P#1": "-0.76 0.30 0.58", "Mg#2": "-0.12 -0.03 0.03", "P#3": "0.19 -0.31 -0.18", "P#4": "0.20 -0.10 -0.55", "P#5": "0.58 -0.01 -0.08", "P#6": "0.02 -0.05 0.02", "P#7": "0.05 0.05 0.00", "P#9": "-0.04 -0.02 0.04", "P#11": "-0.06 0.05 -0.03"}, "changes_of_bonds_with_those_moves": {"P#1–P#3": -0.59, "P#1–P#4": -1.2, "P#1–P#5": 1.5, "Mg#2–P#7": 0.13, "Mg#2–P#3": -0.12}, "direction_of_P#1's_move": "19° from a ⟨110⟩ direction", "by_method_with_64_sites_and_one_k_point_cm⁻¹": {"r²SCAN": 392, "HSE06": 408, "PBEsol": 384, "RPBE": 392}, "methods'_range_as_%_of_their_mean": 6.2}, {"r²SCAN_wavenumber_cm⁻¹": 370, "degeneracy": 1, "lies": "8% above the host's phonon bands", "shares_of_its_kinetic_energy": {"Mg#2": 0.43, "P#6": 0.27, "P#7": 0.19}, "moves_for_a_longest_of_1": {"Mg#2": "-0.06 0.69 0.72", "P#6": "0.34 -0.38 -0.46", "P#7": "-0.30 -0.37 -0.34", "P#9": "-0.10 0.12 -0.07", "P#11": "0.10 0.10 -0.08"}, "changes_of_bonds_with_those_moves": {"Mg#2–P#6": 1.55, "Mg#2–P#7": -1.36}, "direction_of_Mg#2's_move": "4° from a ⟨110⟩ direction", "isotopes_in_r²SCAN": [{"change": "²⁶Mg in place of ²⁴Mg at Mg#2", "wavenumber_cm⁻¹": 364, "shift_cm⁻¹": -6.0}], "by_method_with_64_sites_and_one_k_point_cm⁻¹": {"r²SCAN": 374, "HSE06": 372, "PBEsol": 363, "RPBE": 379}, "methods'_range_as_%_of_their_mean": 4.1}, {"r²SCAN_wavenumber_cm⁻¹": 353, "degeneracy": 1, "lies": "3% above the host's phonon bands, but so near them that the longest longitudinal optical waves, which the cell lacks, may reach it", "shares_of_its_kinetic_energy": {"Mg#2": 0.3, "P#7": 0.18, "P#6": 0.13, "P#8": 0.12, "P#11": 0.03}, "moves_for_a_longest_of_1": {"P#1": "-0.03 0.03 0.07", "Mg#2": "0.97 -0.13 0.21", "P#3": "-0.08 -0.10 0.06", "P#4": "0.00 0.02 -0.12", "P#6": "-0.28 0.29 0.43", "P#7": "-0.35 -0.45 -0.37", "P#8": "-0.42 0.28 -0.23", "P#9": "0.10 -0.16 0.07", "P#11": "0.15 0.16 -0.15"}, "changes_of_bonds_with_those_moves": {"P#1–P#3": -0.11, "P#1–P#4": -0.18, "Mg#2–P#6": -1.06, "Mg#2–P#7": -1.27, "Mg#2–P#8": 1.3, "Mg#2–P#3": 0.46}, "direction_of_Mg#2's_move": "14° from a ⟨100⟩ direction", "isotopes_in_r²SCAN": [{"change": "²⁶Mg in place of ²⁴Mg at Mg#2", "wavenumber_cm⁻¹": 349, "shift_cm⁻¹": -3.7}]}, {"r²SCAN_wavenumber_cm⁻¹": 282, "degeneracy": 1, "lies": "in the gap between the host's phonon bands, from 179 to 295 cm⁻¹", "motion": "It's mostly a motion of other atoms, with under a tenth of its kinetic energy on P#1 and Mg#2.", "shares_of_its_kinetic_energy": {"P#4": 0.45, "P#5": 0.18, "P#3": 0.05, "P#11": 0.02}, "moves_for_a_longest_of_1": {"P#1": "-0.10 -0.01 -0.04", "Mg#2": "-0.07 0.00 0.03", "P#3": "0.29 -0.13 -0.02", "P#4": "-0.72 0.67 0.17", "P#5": "0.22 0.41 -0.42", "P#6": "0.01 0.12 0.02", "P#7": "-0.10 0.02 0.01", "P#8": "0.02 -0.02 0.06", "P#9": "-0.12 -0.05 0.07", "P#11": "0.16 -0.09 0.11", "P#12": "-0.04 -0.07 0.00"}, "changes_of_bonds_with_those_moves": {"P#1–P#3": -0.22, "P#1–P#4": 0.18, "P#1–P#5": 0.28, "Mg#2–P#3": -0.15}}, {"r²SCAN_wavenumber_cm⁻¹": 280, "degeneracy": 1, "lies": "in the gap between the host's phonon bands, from 179 to 295 cm⁻¹", "motion": "It's mostly a motion of other atoms, with under a tenth of its kinetic energy on P#1 and Mg#2.", "shares_of_its_kinetic_energy": {"P#9": 0.21, "P#4": 0.12, "P#5": 0.1, "P#3": 0.08, "P#12": 0.08, "P#11": 0.07, "P#8": 0.03}, "moves_for_a_longest_of_1": {"P#1": "-0.05 -0.01 -0.03", "Mg#2": "0.14 0.11 -0.15", "P#3": "-0.38 -0.05 0.50", "P#4": "-0.41 0.58 -0.25", "P#5": "0.31 -0.30 0.52", "P#6": "0.05 -0.25 -0.15", "P#7": "0.19 0.10 0.12", "P#8": "0.10 0.30 -0.17", "P#9": "0.70 0.05 -0.71", "P#11": "-0.36 0.41 -0.25", "P#12": "0.49 -0.03 -0.36"}, "changes_of_bonds_with_those_moves": {"P#1–P#4": -0.27, "P#1–P#5": 0.25, "Mg#2–P#6": 0.15, "Mg#2–P#7": 0.18, "Mg#2–P#8": 0.15, "Mg#2–P#3": 0.75}}, {"r²SCAN_wavenumber_cm⁻¹": 274, "degeneracy": 1, "lies": "in the gap between the host's phonon bands, from 179 to 295 cm⁻¹", "motion": "It's mostly a motion of other atoms, with under a tenth of its kinetic energy on P#1 and Mg#2.", "shares_of_its_kinetic_energy": {"P#3": 0.3, "P#5": 0.26, "P#4": 0.06, "P#8": 0.05, "P#6": 0.04, "P#7": 0.04, "Mg#2": 0.03}, "moves_for_a_longest_of_1": {"P#1": "-0.12 0.01 -0.02", "Mg#2": "0.25 0.21 -0.17", "P#3": "-0.61 -0.01 0.79", "P#4": "0.35 -0.27 0.03", "P#5": "0.09 0.57 -0.74", "P#6": "0.26 -0.15 -0.21", "P#7": "0.24 0.20 0.19", "P#8": "-0.11 0.28 -0.30", "P#9": "-0.12 0.00 0.20", "P#11": "0.12 -0.17 -0.09", "P#12": "-0.13 -0.07 0.04"}, "changes_of_bonds_with_those_moves": {"P#1–P#3": -0.11, "P#1–P#5": 0.24, "Mg#2–P#6": 0.23, "Mg#2–P#7": 0.2, "Mg#2–P#8": 0.33, "Mg#2–P#3": 1.15}, "isotopes_in_r²SCAN": [{"change": "²⁶Mg in place of ²⁴Mg at Mg#2", "wavenumber_cm⁻¹": 274, "shift_cm⁻¹": -0.3}]}, {"r²SCAN_wavenumber_cm⁻¹": 269, "degeneracy": 1, "lies": "in the gap between the host's phonon bands, from 179 to 295 cm⁻¹", "motion": "It's mostly a motion of other atoms, with under a tenth of its kinetic energy on P#1 and Mg#2.", "shares_of_its_kinetic_energy": {"P#5": 0.59, "P#4": 0.15, "P#1": 0.06}, "moves_for_a_longest_of_1": {"P#1": "-0.25 0.07 0.19", "P#3": "-0.02 0.09 0.03", "P#4": "0.21 0.36 0.27", "P#5": "-0.25 -0.74 -0.63", "P#9": "0.13 0.02 -0.13", "P#11": "0.08 -0.06 0.04", "P#12": "0.08 0.04 -0.12"}, "changes_of_bonds_with_those_moves": {"P#1–P#4": -0.15, "P#1–P#5": 0.45}}, {"r²SCAN_wavenumber_cm⁻¹": 265, "degeneracy": 1, "lies": "in the gap between the host's phonon bands, from 179 to 295 cm⁻¹", "motion": "It's mostly a motion of other atoms, with under a tenth of its kinetic energy on P#1 and Mg#2.", "shares_of_its_kinetic_energy": {"P#3": 0.4, "P#4": 0.29, "P#5": 0.05, "P#1": 0.05}, "moves_for_a_longest_of_1": {"P#1": "0.08 -0.28 0.22", "Mg#2": "0.13 0.11 -0.07", "P#3": "-0.61 -0.44 -0.65", "P#4": "0.55 0.56 0.34", "P#5": "0.05 0.28 0.24", "P#6": "0.10 -0.02 -0.05", "P#7": "0.04 0.06 0.10", "P#8": "-0.02 0.08 -0.05", "P#9": "-0.05 -0.04 0.06", "P#12": "0.05 -0.05 -0.12"}, "changes_of_bonds_with_those_moves": {"P#1–P#3": 0.28, "P#1–P#4": -0.26, "P#1–P#5": -0.18, "Mg#2–P#3": 0.4}}, {"r²SCAN_wavenumber_cm⁻¹": 264, "degeneracy": 1, "lies": "in the gap between the host's phonon bands, from 179 to 295 cm⁻¹", "motion": "It's mostly a motion of other atoms, with under a tenth of its kinetic energy on P#1 and Mg#2.", "shares_of_its_kinetic_energy": {"P#3": 0.36, "P#4": 0.35, "P#5": 0.11}, "moves_for_a_longest_of_1": {"P#1": "0.08 -0.03 -0.02", "Mg#2": "0.06 0.07 -0.04", "P#3": "-0.78 -0.09 -0.61", "P#4": "-0.78 -0.60 -0.04", "P#5": "0.20 -0.37 -0.38", "P#6": "0.03 -0.05 -0.01", "P#7": "0.04 -0.02 0.07", "P#8": "0.05 -0.02 -0.03"}, "changes_of_bonds_with_those_moves": {"P#1–P#3": 0.34, "P#1–P#4": 0.38, "P#1–P#5": 0.3, "Mg#2–P#3": 0.22}}, {"r²SCAN_wavenumber_cm⁻¹": 216, "degeneracy": 1, "lies": "in the gap between the host's phonon bands, from 179 to 295 cm⁻¹", "shares_of_its_kinetic_energy": {"P#1": 0.59, "Mg#2": 0.09, "P#3": 0.08, "P#5": 0.02, "P#7": 0.02}, "moves_for_a_longest_of_1": {"P#1": "-0.53 -0.66 -0.53", "Mg#2": "0.08 0.44 -0.09", "P#3": "0.23 -0.28 -0.06", "P#4": "0.00 -0.05 -0.12", "P#5": "-0.17 -0.08 0.02", "P#6": "-0.05 0.08 0.06", "P#7": "0.11 0.10 0.11", "P#8": "-0.09 0.10 -0.09"}, "changes_of_bonds_with_those_moves": {"Mg#2–P#3": 0.37}, "direction_of_P#1's_move": "6° from a ⟨111⟩ direction", "isotopes_in_r²SCAN": [{"change": "²⁶Mg in place of ²⁴Mg at Mg#2", "wavenumber_cm⁻¹": 215, "shift_cm⁻¹": -0.6}]}, {"r²SCAN_wavenumber_cm⁻¹": 210, "degeneracy": 1, "lies": "in the gap between the host's phonon bands, from 179 to 295 cm⁻¹", "shares_of_its_kinetic_energy": {"Mg#2": 0.24, "P#1": 0.2, "P#4": 0.13, "P#3": 0.09, "P#8": 0.03, "P#5": 0.03}, "moves_for_a_longest_of_1": {"P#1": "0.42 -0.10 0.68", "Mg#2": "0.32 0.66 -0.68", "P#3": "0.51 -0.20 -0.04", "P#4": "-0.19 -0.30 0.54", "P#5": "0.23 -0.19 0.05", "P#6": "0.08 -0.06 -0.11", "P#7": "0.07 0.08 0.03", "P#8": "-0.17 0.19 -0.20", "In#10": "-0.06 -0.01 0.07", "In#13": "0.04 0.05 0.09", "In#14": "0.04 0.02 0.05"}, "changes_of_bonds_with_those_moves": {"Mg#2–P#8": -0.27, "Mg#2–P#3": 0.79}, "direction_of_Mg#2's_move": "17° from a ⟨111⟩ direction", "isotopes_in_r²SCAN": [{"change": "²⁶Mg in place of ²⁴Mg at Mg#2", "wavenumber_cm⁻¹": 208, "shift_cm⁻¹": -2.2}]}, {"r²SCAN_wavenumber_cm⁻¹": 202, "degeneracy": 1, "lies": "in the gap between the host's phonon bands, from 179 to 295 cm⁻¹", "shares_of_its_kinetic_energy": {"Mg#2": 0.32, "P#8": 0.09, "P#7": 0.07, "In#13": 0.07, "P#6": 0.03, "P#3": 0.02, "In#10": 0.02}, "moves_for_a_longest_of_1": {"P#1": "0.08 -0.07 -0.06", "Mg#2": "0.92 -0.16 0.35", "P#3": "0.21 -0.03 -0.08", "P#4": "0.02 -0.03 -0.04", "P#5": "0.09 -0.02 -0.07", "P#6": "0.16 -0.13 -0.15", "P#7": "0.27 0.20 0.25", "P#8": "0.25 -0.27 0.28", "In#10": "-0.09 -0.05 0.06", "In#13": "-0.15 -0.08 -0.13", "In#14": "0.07 0.03 0.03"}, "changes_of_bonds_with_those_moves": {"Mg#2–P#6": -0.14, "Mg#2–P#7": -0.21, "Mg#2–P#8": 0.37}, "direction_of_Mg#2's_move": "22° from a ⟨100⟩ direction", "isotopes_in_r²SCAN": [{"change": "²⁶Mg in place of ²⁴Mg at Mg#2", "wavenumber_cm⁻¹": 199, "shift_cm⁻¹": -2.5}]}, {"r²SCAN_wavenumber_cm⁻¹": 200, "degeneracy": 1, "lies": "in the gap between the host's phonon bands, from 179 to 295 cm⁻¹", "shares_of_its_kinetic_energy": {"Mg#2": 0.27, "P#6": 0.14, "P#1": 0.08, "In#10": 0.08, "In#14": 0.08, "P#7": 0.07}, "moves_for_a_longest_of_1": {"P#1": "0.34 0.25 0.23", "Mg#2": "-0.21 0.65 0.73", "P#3": "-0.10 0.07 0.04", "P#4": "0.04 0.01 0.03", "P#5": "0.15 -0.07 -0.02", "P#6": "-0.34 0.35 0.40", "P#7": "0.27 0.24 0.28", "P#8": "-0.03 0.05 0.00", "In#10": "0.14 0.12 -0.17", "In#14": "-0.09 -0.16 -0.16"}, "changes_of_bonds_with_those_moves": {"Mg#2–P#6": 0.3, "Mg#2–P#7": -0.23, "Mg#2–P#3": -0.11}, "direction_of_Mg#2's_move": "13° from a ⟨110⟩ direction", "isotopes_in_r²SCAN": [{"change": "²⁶Mg in place of ²⁴Mg at Mg#2", "wavenumber_cm⁻¹": 198, "shift_cm⁻¹": -2.2}]}], "light_atoms_in_r²SCAN": [{"atom": "P#1", "neighbours_Å": {"P#3": 2.229, "P#4": 2.26, "P#5": 2.278}, "principal_axes": [{"axis": "-0.07 0.79 -0.62", "force_constant_eV/Å²": 12.2, "own_wavenumber_cm⁻¹": 327, "quartiles_cm⁻¹": [160, 410, 410]}, {"axis": "0.78 -0.34 -0.53", "force_constant_eV/Å²": 11.0, "own_wavenumber_cm⁻¹": 311, "quartiles_cm⁻¹": [180, 390, 390]}, {"axis": "-0.63 -0.51 -0.58", "force_constant_eV/Å²": 5.9, "own_wavenumber_cm⁻¹": 228, "quartiles_cm⁻¹": [210, 220, 220]}]}, {"atom": "Mg#2", "neighbours_Å": {"P#6": 2.507, "P#7": 2.513, "P#8": 2.562, "P#3": 2.622}, "principal_axes": [{"axis": "-0.07 0.70 0.71", "force_constant_eV/Å²": 7.19, "own_wavenumber_cm⁻¹": 285, "quartiles_cm⁻¹": [200, 310, 370]}, {"axis": "0.96 -0.14 0.23", "force_constant_eV/Å²": 6.17, "own_wavenumber_cm⁻¹": 264, "quartiles_cm⁻¹": [200, 200, 350]}, {"axis": "0.26 0.70 -0.66", "force_constant_eV/Å²": 4.95, "own_wavenumber_cm⁻¹": 237, "quartiles_cm⁻¹": [150, 210, 310]}]}], "bonds_by_method_with_64_sites_and_one_k_point_Å": {"mean from P#1 to P#3, P#4 and P#5": {"r²SCAN": 2.256, "HSE06": 2.254, "PBEsol": 2.265, "RPBE": 2.261}, "mean from Mg#2 to P#6, P#7 and P#8": {"r²SCAN": 2.527, "HSE06": 2.532, "PBEsol": 2.534, "RPBE": 2.515}}, "host_crystal": {"primitive_cell_Å": ["2.9534 -2.9534 0.0000", "-2.9534 0.0000 -2.9533", "2.9534 2.9534 0.0000"], "supercell_matrices": {"64 sites": [[-2, -4, -2], [-2, 0, 2], [-2, 0, -2]]}}, "run_times": ["r²SCAN relaxation, force constants and local modes, in VASP, in the small cell, on a 2×2×2 k-mesh (64 atoms): 11,851 s on 32 vCPUs (AMD EPYC).", "r²SCAN relaxation and displacements, in VASP, in the small cell (64 atoms): 1,104 s on 16 vCPUs (AMD EPYC).", "HSE06 relaxation and displacements, in VASP, in the small cell (64 atoms): 2,764 s on 32 vCPUs (AMD EPYC).", "PBEsol relaxation and displacements, in VASP, in the small cell (64 atoms): 529 s on 16 vCPUs (Intel Xeon).", "RPBE relaxation and displacements, in VASP, in the small cell (64 atoms): 411 s on 16 vCPUs (AMD EPYC).", "r²SCAN single point at another spin, in VASP, in the small cell (64 atoms): 235 s on 16 vCPUs (Intel Xeon)."]}